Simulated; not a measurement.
{"formula": "Ti2Ru3Ga", "space_group": "P-3m1", "property": "plasma frequency and Fermi velocity", "method": {"name": "r²SCAN", "program": "The DFT code and BoltzTraP2 26.3.1", "known_error": "In our tests on 28 metals, its plasma frequencies missed the measured ones by 13% in the median and were mostly too high, most of all in the magnets Fe and FeSn, at 1.7 and 2.6 times the measured."}, "notes": ["BoltzTraP2 interpolated the bands from 303 irreducible k-points. The sums over the Fermi surface are at 300 K, without spin–orbit coupling. The plasma frequency is Drude's, unscreened. All electrons are taken to have one mean free path λ, which isn't calculated. Correlations that make electrons heavier are left out."], "structure": {"cell": {"a": 4.306, "c": 10.503}, "sites": [["Ti", "1a", 0, 0, 0], ["Ti", "1b", 0, 0, 0.5], ["Ti", "2d", "1/3", "2/3", 0.176], ["Ru", "2c", 0, 0, 0.2468], ["Ru", "2d", "1/3", "2/3", 0.4182], ["Ru", "2d", "1/3", "2/3", 0.9176], ["Ga", "2d", "1/3", "2/3", 0.6666]], "relaxed_in": "r²SCAN", "starting_structure": "a guess, made by putting other elements into another crystal's structure, and relaxing or resizing it with learned potentials"}, "values": {"plasma_frequency_eV": 3.27, "rms_fermi_velocity_1e5_m_per_s": 3.23, "resistivity_times_mean_free_path_1e-16_ohm_m2": 16.3, "lowest_plasma_frequency_eV": 2.63, "highest_plasma_frequency_eV": 3.54, "resistivity_times_mean_free_path_along_best_axis_1e-16_ohm_m2": 14.1, "resistivity_times_mean_free_path_along_worst_axis_1e-16_ohm_m2": 23.9}, "ground_state": {"method": "r²SCAN", "program": "dft", "energy_above_hull_meV_per_atom": 0, "magnetic_order": "none"}, "notes_on_the_results": {"notes": ["The plasma frequency is 3.54 eV in the ab plane and 2.63 along c, with a root mean square of 3.27. On their own k-mesh, these sums have 0.55 states per eV and atom at the Fermi level.", "The resistivity times λ is 14.1 × 10⁻¹⁶ Ω m² in the ab plane and 23.9 along c, with a harmonic mean of 16.3."]}, "run_times": {"this_property": ["r²SCAN single point with band energies (12 atoms, 243 k-points, bands at 68 k-points): 30 s on 4 vCPUs (AMD EPYC).", "r²SCAN single point with band energies, 4 runs (12 atoms, 243 k-points): from 10 s (bands at 119 k-points) to 19 s (bands at 320 k-points) on 16 vCPUs (AMD EPYC), summing to 62 s.", "BoltzTraP2, band interpolation and Boltzmann transport, 3 runs (12 atoms, 5 bands): from 3 s (68 irreducible k-points) to 3 s (303 irreducible k-points) on 4 vCPUs (Intel Xeon), summing to 9 s.", "Together these used 19 vCPU-minutes."]}}